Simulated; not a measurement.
{"material": "One layer of SnS₂ on one polar layer of α-In₂Se₃-type Ga₂S₃, in both of its polarities", "series": ["One layer of a semiconductor on one of α-In₂Se₃-type Ga₂S₃: the semiconductor, and with it the polar layer's strain changes", "One layer of SnS₂ on one polar layer: the polar layer, and with it that layer's strain changes"], "method": "Plane-wave PAW DFT in VASP, with static nuclei and a dipole correction, for a free-standing stack. It's relaxed in r²SCAN+rVV10 at 480 eV and 12×12 k-points, and again in each of rev-vdW-DF2 and optB86b-vdW, on that method's own lattice. The cell has 1×1 of the semiconductor, on its own lattice, over 1×1 of the polar layer, which is strained to fit it. Their lattices are 0° apart. HSE06-D3(BJ) gives single points on the r²SCAN+rVV10 structures, at 350 eV and 9×9 k-points. Levels are generalised Kohn–Sham ones, on the mesh and the lines of symmetry, or for HSE06 on its mesh and at the main method's edges and valleys. Spin–orbit coupling is left out unless it's named, and starts with spin were tried in r²SCAN+rVV10. Each layer's type of structure is assumed, and it may never have been made in that form. In each polarity, every registry in which the layers share a threefold axis was roughly relaxed in rev-vdW-DF2, with the semiconductor as it is and turned by 60°, and all methods take the lowest. No lower symmetry was tried. The FFT grids are set by hand, so that compared runs share them, and VASP warns wherever one is under its accurate size.", "definitions": "The binding energy is against the layers alone on the same lattice, per area of one interface, and a spacing is between the facing planes of atoms. The potential's step is the electrostatic potential in the vacuum above less that below, and so is positive where the dipole points up. An electron's vacuum level is that much higher below than above. The polarisation is the dipole per area, which is ε₀ times the step. The moved electrons are those that cross the middle of a gap as the layers are put together. A layer's edge is its highest filled or lowest empty state that lies mostly on its atoms, and is null if under 70% of that state does, if it may be a nearly free state, if the filled and empty bands cross, or if none was among the calculated bands.", "known_errors": ["These junctions weren't checked against measurements. The polar layer's strain moves its band edges, and a real junction would have a moiré in its place.", "These methods' gaps, HSE06's included, are usually under a free layer's quasiparticle gap, so they can close the gap, and move charge across it, where a real junction wouldn't."], "layers_from_the_bottom": [{"layer": "α-In₂Se₃-type Ga₂S₃", "structure": "of α-In₂Se₃'s type", "r²SCAN+rVV10": {"own_lattice_constant_A": 3.593, "strain_percent": 1.74, "size_of_its_own_step_V": 1.543}}, {"layer": "SnS₂", "structure": "octahedral (T)", "r²SCAN+rVV10": {"own_lattice_constant_A": 3.655, "strain_percent": 0.0, "size_of_its_own_step_V": 0.0}}], "polarities": {"its dipole towards the semiconductor, which lies on its fourfold side": {"binding_energy_meV_per_A2": {"r²SCAN+rVV10": 15.55}, "spacing_A": {"r²SCAN+rVV10": 3.11, "rev-vdW-DF2": 3.0, "optB86b-vdW": 3.01}, "potential's_step_V": {"r²SCAN+rVV10": 1.489, "rev-vdW-DF2": 1.263, "optB86b-vdW": 1.288, "HSE06-D3(BJ)": 1.578}, "electrons_moved_up_to_the_semiconductor_1e12_per_cm2": {"r²SCAN+rVV10": [1.7]}, "gap_eV": {"r²SCAN+rVV10": 0.613, "HSE06": 1.093}, "valence_and_conduction_edges_against_the_vacuum_above_eV": {"r²SCAN+rVV10": [-5.771, -5.158], "HSE06": [-6.028, -4.936]}, "their_places": {"r²SCAN+rVV10": ["0.33 of the way from Γ to M, with 100% and 0% on the layers from the bottom", "M, with 2% and 98% on the layers from the bottom"], "rev-vdW-DF2 with spin–orbit coupling": ["0.33 of the way from Γ to M, with 100% and 0% on the layers from the bottom", "M, with 4% and 96% on the layers from the bottom"], "HSE06": ["0.33 of the way from Γ to M, with 100% and 0% on the layers from the bottom", "M, with 2% and 98% on the layers from the bottom"]}, "alignment": {"r²SCAN+rVV10": "staggered, with the valence edge on the polar layer and the conduction edge on the semiconductor", "rev-vdW-DF2": "staggered, with the valence edge on the polar layer and the conduction edge on the semiconductor", "rev-vdW-DF2 with spin–orbit coupling": "staggered, with the valence edge on the polar layer and the conduction edge on the semiconductor", "optB86b-vdW": "staggered, with the valence edge on the polar layer and the conduction edge on the semiconductor", "HSE06": "staggered, with the valence edge on the polar layer and the conduction edge on the semiconductor"}, "semiconductor's_valence_and_conduction_edges_over_the_polar_layer's_eV": {"r²SCAN+rVV10": [-1.358, -1.622], "rev-vdW-DF2": [-1.165, -1.399], "rev-vdW-DF2 with spin–orbit coupling": [-1.164, -1.396], "optB86b-vdW": [-1.177, -1.43], "HSE06": [-1.387, -1.668]}, "semiconductor's_edges_against_the_vacuum_below_the_polar_layer_eV": {"r²SCAN+rVV10": [-8.619, -6.648], "rev-vdW-DF2": [-8.216, -6.706], "rev-vdW-DF2 with spin–orbit coupling": [-8.214, -6.702], "optB86b-vdW": [-8.199, -6.666], "HSE06": [-8.993, -6.514]}}, "its dipole away from the semiconductor, which lies on its sixfold side": {"binding_energy_meV_per_A2": {"r²SCAN+rVV10": 16.07}, "spacing_A": {"r²SCAN+rVV10": 3.07, "rev-vdW-DF2": 2.95, "optB86b-vdW": 2.96}, "potential's_step_V": {"r²SCAN+rVV10": -1.535, "rev-vdW-DF2": -1.372, "optB86b-vdW": -1.386, "HSE06-D3(BJ)": -1.606}, "electrons_moved_up_to_the_semiconductor_1e12_per_cm2": {"r²SCAN+rVV10": [0.17]}, "gap_eV": {"r²SCAN+rVV10": 1.963, "rev-vdW-DF2": 1.398, "rev-vdW-DF2 with spin–orbit coupling": 1.395, "optB86b-vdW": 1.442, "HSE06": 2.41}, "valence_and_conduction_edges_against_the_vacuum_above_eV": {"r²SCAN+rVV10": [-7.123, -5.16], "rev-vdW-DF2": [-6.941, -5.543], "rev-vdW-DF2 with spin–orbit coupling": [-6.937, -5.542], "optB86b-vdW": [-6.9, -5.458], "HSE06": [-7.411, -5.001]}, "their_places": {"r²SCAN+rVV10": ["0.28 of the way from Γ to M, with 5% and 95% on the layers from the bottom", "M, with 10% and 90% on the layers from the bottom"], "rev-vdW-DF2 with spin–orbit coupling": ["0.28 of the way from Γ to M, with 10% and 90% on the layers from the bottom", "Γ, with 94% and 6% on the layers from the bottom"], "HSE06": ["0.28 of the way from Γ to M, with 3% and 97% on the layers from the bottom", "Γ, with 98% and 2% on the layers from the bottom"]}, "alignment": {"r²SCAN+rVV10": "straddling, with the valence edge on the semiconductor and the conduction edge on the semiconductor", "rev-vdW-DF2": "staggered, with the valence edge on the semiconductor and the conduction edge on the polar layer", "rev-vdW-DF2 with spin–orbit coupling": "staggered, with the valence edge on the semiconductor and the conduction edge on the polar layer", "optB86b-vdW": "staggered, with the valence edge on the semiconductor and the conduction edge on the polar layer", "HSE06": "staggered, with the valence edge on the semiconductor and the conduction edge on the polar layer"}, "semiconductor's_valence_and_conduction_edges_over_the_polar_layer's_eV": {"r²SCAN+rVV10": [0.154, -0.004], "rev-vdW-DF2": [0.15, 0.105], "rev-vdW-DF2 with spin–orbit coupling": [0.149, 0.107], "optB86b-vdW": [0.157, 0.082], "HSE06": [0.214, 0.061]}, "semiconductor's_edges_against_the_vacuum_below_the_polar_layer_eV": {"r²SCAN+rVV10": [-5.588, -3.625], "rev-vdW-DF2": [-5.569, -4.066], "rev-vdW-DF2 with spin–orbit coupling": [-5.566, -4.063], "optB86b-vdW": [-5.514, -3.99], "HSE06": [-5.805, -3.333]}}}, "changes_as_the_dipole_turns_towards_the_semiconductor": {"energy_meV_per_A2": {"r²SCAN+rVV10": 0.52, "rev-vdW-DF2": 0.81, "optB86b-vdW": 0.68, "HSE06-D3(BJ)": 0.76}, "methods_agree_on_the_lower_polarity": "yes", "potential's_step_V": {"r²SCAN+rVV10": 3.024, "rev-vdW-DF2": 2.635, "optB86b-vdW": 2.674, "HSE06-D3(BJ)": 3.184}, "mean_electrostatic_potential_at_the_semiconductor's_atoms_over_the_polar_layer's_V": {"r²SCAN+rVV10": 1.486, "rev-vdW-DF2": 1.274, "rev-vdW-DF2 with spin–orbit coupling": 1.274, "optB86b-vdW": 1.296, "HSE06": 1.576}, "semiconductor's_valence_edge_over_the_polar_layer's_eV": {"r²SCAN+rVV10": -1.512, "rev-vdW-DF2": -1.315, "rev-vdW-DF2 with spin–orbit coupling": -1.313, "optB86b-vdW": -1.334, "HSE06": -1.601, "methods_agree_on_the_sign": "yes"}, "semiconductor's_conduction_edge_over_the_polar_layer's_eV": {"r²SCAN+rVV10": -1.618, "rev-vdW-DF2": -1.504, "rev-vdW-DF2 with spin–orbit coupling": -1.504, "optB86b-vdW": -1.513, "HSE06": -1.729, "methods_agree_on_the_sign": "yes"}}, "r²SCAN+rVV10_structure_with_the_dipole_towards_the_semiconductor": {"cell_A": [[3.1655, -1.8276, 0.0], [3.1655, 1.8276, 0.0], [0.0, 0.0, 26.0]], "fractional_positions": {"S": "0.3333 0.3333 0.2725; 0.6667 0.6667 0.3740; 0.3333 0.3333 0.4972; 0.0000 0.0000 0.6169; 0.3333 0.3333 0.7298", "Ga": "0.0000 0.0000 0.3151; 0.6667 0.6667 0.4584", "Sn": "0.6667 0.6667 0.6734"}}, "run_times": ["r²SCAN+rVV10 relaxation in VASP, 7 runs (3 to 8 atoms): 62 to 757 s each on 8 vCPUs (AMD EPYC, Intel Xeon).", "rev-vdW-DF2 relaxation in VASP, 17 runs (3 to 8 atoms): 92 to 323 s each on 8 vCPUs (AMD EPYC, Intel Xeon).", "r²SCAN+rVV10 single point and bands in VASP, 2 runs (8 atoms): 241 to 248 s each on 16 vCPUs (AMD EPYC).", "r²SCAN+rVV10 single points in VASP (3 atoms): 167 s on 8 vCPUs (AMD EPYC).", "rev-vdW-DF2 single point and bands in VASP, 2 runs (8 atoms): 121 to 168 s each on 16 vCPUs (AMD EPYC).", "rev-vdW-DF2 single point and bands with spin–orbit coupling in VASP, 2 runs (8 atoms): 333 to 382 s each on 32 vCPUs (AMD EPYC, Intel Xeon).", "rev-vdW-DF2 single points in VASP (3 atoms): 151 s on 8 vCPUs (AMD EPYC).", "optB86b-vdW relaxation in VASP, 5 runs (3 to 8 atoms): 85 to 245 s each on 8 vCPUs (AMD EPYC, Intel Xeon).", "optB86b-vdW single point and bands in VASP, 2 runs (8 atoms): 107 to 139 s each on 16 vCPUs (AMD EPYC).", "optB86b-vdW single points in VASP (3 atoms): 110 s on 8 vCPUs (AMD EPYC).", "r²SCAN+rVV10 single points with spin in VASP, 2 runs (8 atoms): 593 to 967 s each on 8 vCPUs (AMD EPYC).", "r²SCAN+rVV10 single points of the layers, together and alone, in VASP, 2 runs (8 atoms): 390 to 431 s each on 8 vCPUs (AMD EPYC).", "HSE06-D3(BJ) single point in VASP, 2 runs (8 atoms): 1,017 to 1,517 s each on 32 vCPUs (AMD EPYC)."]}